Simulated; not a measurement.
{"reaction": "In(NH2)F2 + NH3 → In(NH2)2F + HF", "what": "Protolysis in the gas: the NH2 of NH3 takes the place of F on In, and that leaves with its H.", "about": "One reaction of two uncharged molecules in the gas. The first is a precursor for atomic layer or chemical vapour deposition, a fragment of one or the product of its earlier exchanges, and the other a co-reactant, etchant, by-product or radical that it may meet. Such reactions run where doses overlap, and are only analogues of those on a surface. The reaction was listed by rule, so the same pair may react faster in another way, and its molecules may never have been made. Each is taken as a monomer, though some, such as BH3 and many of Al's, dimerise. Formulas show which atoms are joined, and no multiple bonds.", "method": {"program": "PySCF 2.15.1, in Gaussian basis sets with density fitting. Elements beyond Kr have scalar-relativistic core potentials, and lighter ones no relativity.", "search": "The learned potential OrbMol-v2 searched each molecule's shapes, conformers and spins. It sought the path from random guesses with the bonds half made, and by drawing the free molecules together, and followed each saddle down on both sides. Isomers of one complex are taken to interconvert freely.", "structures": "The lowest few forms of each molecule and the lowest path's saddles were relaxed in ωB97X-D3(BJ), in def2-TZVP with def2-SVP on C and H. So were that path's intermediates, and the reactants' complex and the deepest one where the potential binds them by over 34 kJ/mol, in one whole spin. That functional also gave the harmonic vibrations (by finite differences), the dipoles, the Mayer bond orders and the Hirshfeld charges, whose free atoms are spherical, spin-restricted Hartree–Fock ones.", "energies": "Single points on those structures in def2-TZVPD, with no counterpoise correction. ωB97M-V is the main method, and each molecule has the spin that is lowest in it. Open shells are unrestricted, and so is a singlet saddle, pair's complex or molecule with a partly filled d shell, where ωB97X-D3(BJ) finds that lower. Those states were tested for stability only in that functional, from which the others start. The d⁰ molecules of Cr, Ru and Os were tested too, unless a doubt says otherwise, but are taken as open shells only where all four functionals prefer that by 8 kJ/mol or more, since exact exchange favours it. Other singlet molecules are restricted and untested. r²SCAN has no exact exchange, and usually puts barriers too low. Spin–orbit coupling is left out, but for the levels of free O, OH and halogen atoms, which are from separate first-order PBE0 runs in our DFT code.", "CCSD(T)": "On restricted Hartree–Fock orbitals with a frozen core, in def2-TZVPP, plus MP2's change on going to def2-QZVPP. It isn't extrapolated to a complete basis. Transition metals' outer s and p shells, and the d shells of Ga to Br and In to I, are correlated in these valence bases with no counterpoise correction, which overbinds their saddles and complexes (by up to 26 kJ/mol, or 39%, in a few tests in MP2).", "thermal_terms": "Ideal gases at 1 bar, of rigid rotors with unscaled harmonic vibrations, each in one conformer. The entropy of modes under about 100 cm⁻¹ is damped by Grimme's formula. All the methods share these terms.", "rates": "Transition-state theory from the free reactants over each saddle, with Eckart's tunnelling. That is in series with their meeting, as hard spheres 5 Å across, and with the products' parting, by detailed balance with such a meeting (or for a single product, with its falling apart at kT/h). They're forward rates, in the limit of high pressure, with any complex in a steady state. An error of 10 kJ/mol changes one eightfold at 300 °C. The shared entropies' error can be tenfold too, and isn't in the spread."}, "known_errors": ["Against measurements on small molecules, ωB97M-V missed three of our five marks. Its reaction enthalpies are off by 7 kJ/mol on average (8%) in 27 cases with no transition metal, which passed, and by 20 (24%) in 14 with one, which missed. Its 16 rates of abstraction are off threefold on average, which passed. Its 12 other rates are off twentyfold, and their changes between like cases by 106%, which missed. The worst are its only two of transition metals: Ti(NMe2)4 with NH3 is ten million times too slow, for no known reason, and Fe(CO)4 with H2, which changes spin, 20,000 times too fast. Its 20 activation energies are off by 7 kJ/mol (42%), which missed. In that order CCSD(T), which lacks that Ti case, is off by 6%, 16%, elevenfold, eightfold and 21%. Four more cases have no calculated rate. Nearly all the rates are of silanes and germanes, and none is of Mo, W, Ru, Rh or Ir, nor of an exchange between centres, a silylation, an addition to an oxo or a transfer of O.", "In 47 random cases with a rate, most of them small, a separate search from other random starts gave one over ten times higher in 1 (2%), by 300,000 times, and over ten times lower in 2.", "DFT refines only the potential's lowest saddle for a stage, unless that fails. "], "molecules": {"In(NH2)F2": {"spin": "singlet", "reacting_bonds": ["In–F 1.94 Å, order 0.86"], "charges_e": ["In +0.87"], "dipole_D": 3.79, "symmetry_number": 1}, "NH3": {"spin": "singlet", "reacting_bonds": ["H–N 1.01 Å, order 1.00"], "dipole_D": 1.7, "symmetry_number": 3}, "In(NH2)2F": {"spin": "singlet", "reacting_bonds": ["In–N 2.00 Å, order 1.11"], "charges_e": ["In +0.77"], "dipole_D": 3.77, "symmetry_number": 1}, "HF": {"spin": "singlet", "reacting_bonds": ["H–F 0.93 Å, order 0.97"], "dipole_D": 1.9, "symmetry_number": 1}}, "reaction_enthalpy_at_298_K_kJ_mol": {"ωB97M-V": 41.7, "PW6B95-D3(BJ)": 43.6, "PBE0-D3(BJ)": 39.5, "r²SCAN-D4": 47.2, "CCSD(T)": 35.4, "range": "11.8 kJ/mol, 28% of their mean size", "signs": "agree"}, "of_which_zero_point_kJ_mol": -4.6, "reaction_entropy_at_298_K_J_mol_K": -6.4, "ωB97M-V_reaction_free_energy_at_1_bar_kJ_mol": {"100 °C": 43.9, "200 °C": 44.1, "300 °C": 44.1, "400 °C": 43.8}, "paths": [{"whole_spin": "singlet", "tries": 72, "path": "The lowest found. A lower one may exist.", "stages": [{"no_barrier": "On the potential the free products can fall together into the reactants' complex with no barrier. ωB97X-D3(BJ) single points at 19 places on that approach, from +0 to -181 kJ/mol over those molecules in their lowest spins, show none over 4 kJ/mol, though one between two of them wouldn't show, and that functional and basis tend to bind more than ωB97M-V does."}], "lowest_complexes_found": [{"what": "the reactants' complex", "enthalpy_over_the_free_reactants_at_298_K_kJ_mol": {"ωB97M-V": -113.9, "PW6B95-D3(BJ)": -108.2, "PBE0-D3(BJ)": -112.5, "r²SCAN-D4": -115.1, "range": "6.9 kJ/mol, 6% of their mean size", "signs": "agree"}, "entropy_at_298_K_J_mol_K": -136.7, "parting": ["In–F 1.97 Å, order 0.79", "H–N 1.02 Å, order 0.96"], "forming": ["In–N 2.28 Å, order 0.41", "H–F 2.72 Å, order 0.00"], "charge_on_the_first_reactants_atoms_e": -0.29}]}], "rates": {"no_saddle": "The methods enter only by the reaction's free energy, so their agreement says nothing of the rate's error.", "°C": [100, 200, 300, 400], "log10_rate_constant_cm3_per_molecule_and_s": {"ωB97M-V": [-15.4, -14.1, -13.2, -12.6], "PW6B95-D3(BJ)": [-15.7, -14.3, -13.4, -12.7], "PBE0-D3(BJ)": [-15.1, -13.9, -13.0, -12.4], "r²SCAN-D4": [-16.2, -14.7, -13.7, -13.0], "CCSD(T)": [-14.5, -13.4, -12.6, -12.1], "range": [1.7, 1.3, 1.1, 0.9]}, "ωB97M-V_log10_chance_per_collision": [-6.2, -4.9, -4.0, -3.4], "ωB97M-V_limited_at_300_°C_by": "the products' parting, so this is only a ceiling, and the need to line up can make the real rate far lower"}, "doubts": ["Some of these results are doubtful; see the notes after them."], "notes_on_the_results": {"doubts": ["At 100 °C and 1 bar a complex's free energy in ωB97M-V is 62 kJ/mol under both the free reactants' and the products'. So once collisions have cooled it the pair can be held there, and the products may come far more slowly than this rate, which counts only free reactants."]}, "run_times": ["search over shapes, conformers and spins, with the learned potential OrbMol-v2, 4 runs (2 to 8 atoms): 12 to 23 s each on 4 vCPUs (AMD EPYC).", "ωB97X-D3(BJ) relaxations and vibrations, and single points in four functionals, in PySCF, 2 runs (6 to 8 atoms): 168 to 226 s each on 8 vCPUs (AMD EPYC).", "ωB97X-D3(BJ) relaxations and vibrations, and single points in four functionals, in PySCF, 2 runs (2 to 4 atoms): 10 to 16 s each on 4 vCPUs (AMD EPYC).", "search for a reaction's path, with the learned potential OrbMol-v2 (10 atoms): 281 s on 16 vCPUs (AMD EPYC).", "ωB97X-D3(BJ) single points along a path, in PySCF (10 atoms): 231 s on 8 vCPUs (AMD EPYC).", "ωB97X-D3(BJ) relaxation of a complex, its vibrations, and single points in four functionals, in PySCF (10 atoms): 294 s on 8 vCPUs (Intel Xeon).", "CCSD(T) in a triple-zeta basis, and MP2 in that and a quadruple-zeta one, in PySCF, 2 runs (6 to 8 atoms): 202 to 305 s each on 8 vCPUs (AMD EPYC, Intel Xeon).", "CCSD(T) in a triple-zeta basis, and MP2 in that and a quadruple-zeta one, in PySCF, 2 runs (2 to 4 atoms): 4 to 8 s each on 4 vCPUs (AMD EPYC)."]}